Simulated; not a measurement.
{"material": "P31c Si₃N₄(10-10) on Pbca ZnAs(010)", "family": "junctions of semiconductors and insulators", "design": {"substrate": "ZnAs", "film": "Si3N4 P31c", "fit": 1}, "method": "One abrupt interface between two stoichiometric slabs in vacuum, at 0 K, with the film strained to the substrate. Indices are on the axes of each space group's standard setting. Each crystal was relaxed beforehand in r²SCAN+rVV10 in VASP. The learned potential PET-MAD ranked its faces and endings, and with D3 chose the arrangement, and but for magnetic metals and some other magnets set the film's thinning and inner displacements and each slab's far face, which DFT holds as they are. r²SCAN+rVV10 in our DFT code (PAW, 480 eV, dipole correction) relaxed up to 6 Å on each side of the interface, and the same atoms of each slab alone, for up to three pairs of endings. The values are those of the pair with the highest work of separation less the cost of its two cuts, which is the potential's less what the bare slabs gain in DFT. Band edges are those of the unstrained bulk crystals in HSE06, plus any spin–orbit shift, lined up by the atoms' potentials in each slab's middle, and followed to the interface along any field there. The spin–orbit shifts of ZnAs are from r²SCAN in VASP.", "check_against_measurements": {"summary": "The valence offsets were compared with published measurements on 103 pairs, whatever face was measured, and the conduction offsets on 40, many of them derived from measured gaps. They were 0.91 and 0.93 eV off (root mean square). Half of the valence offsets were within 0.38 eV, but 19 missed by over 1 eV, and the worst by 3.9 eV. Sorted afterwards, those with a face that is said to be made neutral by a partly filled plane, or with a warning of a field, did no better than predicting no change, and those with a gap of over 6 eV were about 1.2 eV off. The work and the dipole are unchecked. About a fifth of the library was added after this comparison: most of its magnets, ordered alloys and semimetals, every crystal of over 24 atoms, and those with Pr, Nd or a noble gas.", "properties": {"valence offset": {"bar": "missed, with a mean error in a change of 0.92 eV, against a bar of 0.35 and 1.76 for predicting no change", "least_change_taken_as_resolved": "0.95 eV"}, "conduction offset": {"bar": "missed, with a mean error in a change of 0.70 eV, against a bar of 0.35 and 1.42 for predicting no change", "least_change_taken_as_resolved": "0.95 eV"}}}, "warnings": ["Only those faces of Si₃N₄ that have small cells were tried, so it may have one of lower energy.", "Nothing tests how far the two crystals would react in time, or whether this interface could be grown. Other faces, endings or oxygen contents can give very different values."], "caution": "Some of these results are doubtful; see the notes after them.", "substrate": {"formula": "ZnAs", "space_group": "Pbca", "lattice_lengths_A": [5.661, 7.215, 7.531], "face": "(010)", "cells_in_the_ending": 1, "outer_planes_before_relaxing": "Zn₂, As₂ at 0.3 Å, As₂ at 1.4 Å, Zn₂ at 1.7 Å", "on_the_relaxed_bare_face": "each element's outermost atom lies at a depth of 0.0 Å for As and 0.7 Å for Zn", "hse06_gap_eV": 0.91, "r2scan_rvv10_gap_without_spin_orbit_coupling_eV": 0.78, "spin_orbit_coupling_included": true, "bare_ionisation_energy_eV": 4.87, "bare_electron_affinity_eV": 3.96}, "film": {"formula": "Si3N4", "space_group": "P31c", "lattice_lengths_A": [7.744, 7.744, 5.614], "face": "(10-10)", "cells_in_the_ending": 1, "outer_planes_before_relaxing": "Si, SiN at 0.7 Å, N₄ at 1.2 Å, Si at 1.7 Å (the cut goes through a plane of Si₂, and leaves it partly filled, with Si)", "on_the_relaxed_bare_face": "each element's outermost atom lies at a depth of 0.0 Å for Si and 0.1 Å for N", "note": "The lattice lengths are the unstrained crystal's, and the bare levels the strained film's.", "hse06_gap_eV": 6.14, "r2scan_rvv10_gap_without_spin_orbit_coupling_eV": 5.31, "spin_orbit_coupling_included": false, "bare_ionisation_energy_eV": 6.63, "bare_electron_affinity_eV": 0.49}, "fit": "1 cell of Si₃N₄(10-10) on 1 of ZnAs(010), with [0001] along [100], in 42.6 Å² and 140 atoms; the film is strained by +0.8% and −2.8% in the plane and +0.7% along its normal", "values": {"valence_offset_eV": -2.06, "conduction_offset_eV": 3.17, "work_of_separation_J_per_m2": 2.41, "shortest_distance_across_A": 1.93, "interface_dipole_eV": -0.31, "alignment": "straddling (type I), with the lower conduction edge in ZnAs and the higher valence edge in ZnAs"}, "standard_errors": {}, "definitions": {"valence_offset_eV": "The film's valence edge less the substrate's.", "conduction_offset_eV": "The film's conduction edge less the substrate's.", "work_of_separation_J_per_m2": "The energy to part the interface into two relaxed slabs, with the film still strained.", "shortest_distance_across_A": "The shortest distance between an atom of the substrate and one of the film.", "interface_dipole_eV": "How far joining raises the film's levels against the substrate's, from where a common vacuum level puts them."}, "search": ["the learned potential PET-MAD, with D3's dispersion, relaxed 32 placings of 2 pairs of endings, and has a work of separation of 2.49 J/m² for this one", "ZnAs ends, before relaxing and in one cell of its face, in Zn₂, As₂ at 0.3 Å, As₂ at 1.4 Å, Zn₂ at 1.7 Å", "Si₃N₄ ends, before relaxing and in one cell of its face, in Si, SiN at 0.7 Å, N₄ at 1.2 Å, Si at 1.7 Å (the cut goes through a plane of Si₂, and leaves it partly filled, with Si)"], "other_endings": ["in the same DFT with Si₃N₄ ending in N₂, Si₂N at 0.5 Å, Si at 1.1 Å, Si at 1.7 Å (the cut goes through a plane of N₄, and leaves it partly filled, with N₂), which ranks 1.26 J/m² behind: valence offset −2.51 eV, conduction offset +2.73 eV, dipole +0.98 eV and work of separation 1.26 J/m², with a bare ionisation energy of 8.36 eV for Si₃N₄ and N–As nearest across (its joined cell's furthest atom, of Zn, moved 1.11 Å; less sure, for a rearranged bare slab)"], "bonding": "shortest distance across 1.93 Å (N–Zn, the film's atom first); contacts within 1.17 times their covalent radii and 0.7 Å of both atoms' shortest: N–Zn 7.0 per nm² at 1.93–2.18 Å, Si–As 4.7 per nm² at 2.27–2.29 Å", "structure": {"cell_A": [[5.661, 0.0, 0.0], [0.0, 7.531, 0.0], [0.0, 0.0, 57.6]], "symbols": "Zn Zn As As As As Zn Zn Zn Zn As As As As Zn Zn Zn Zn As As As As Zn Zn Zn Zn As As As As Zn Zn Zn Zn As As As As Zn Zn Zn Zn As As As As Zn Zn Zn Zn As As As As Zn Zn Si Si N N N N N Si Si Si Si N N N N N N Si Si Si Si N N N N N Si Si Si Si N N N N N Si Si Si Si N N N N N N Si Si Si Si N N N N N Si Si Si Si N N N N N Si Si Si Si N N N N N N Si Si Si Si N N N N N Si Si", "substrate_atoms": 56, "positions_from_the_learned_potential_A": [[0.41, 6.59, 7.51], [3.24, 4.71, 7.52], [2.03, 0.74, 6.83], [4.86, 3.02, 6.83], [3.62, 6.97, 8.17], [0.79, 4.32, 8.17], [5.6, 1.32, 8.47], [2.77, 2.43, 8.47], [2.65, 6.54, 10.4], [5.48, 4.75, 10.4], [0.79, 0.77, 10.71], [3.62, 3.0, 10.71], [4.88, 6.77, 11.75], [2.05, 4.53, 11.75], [3.05, 1.0, 12.05], [0.22, 2.76, 12.05], [0.22, 6.53, 13.99], [3.05, 4.77, 13.99], [2.05, 0.76, 14.29], [4.88, 3.0, 14.29], [3.61, 6.77, 15.36], [0.78, 4.53, 15.36], [5.44, 1.0, 15.66], [2.61, 2.76, 15.66], [2.61, 6.53, 17.6], [5.44, 4.77, 17.6], [0.78, 0.76, 17.9], [3.61, 3.0, 17.9], [4.88, 6.77, 18.97], [2.05, 4.53, 18.97], [3.05, 1.0, 19.27], [0.22, 2.76, 19.27], [0.22, 6.53, 21.2], [3.05, 4.77, 21.2], [2.05, 0.76, 21.5], [4.88, 3.0, 21.5], [3.61, 6.77, 22.57], [0.78, 4.53, 22.57], [5.44, 1.0, 22.87], [2.61, 2.76, 22.87], [2.61, 6.53, 24.81], [5.44, 4.77, 24.81], [0.78, 0.76, 25.11], [3.61, 3.0, 25.11], [4.86, 6.81, 26.14], [2.04, 4.5, 26.16], [2.99, 1.05, 26.51], [0.17, 2.73, 26.51], [0.27, 6.64, 28.29], [2.93, 4.3, 28.48], [1.99, 0.81, 28.9], [4.83, 2.81, 28.79], [3.66, 6.64, 29.34], [0.71, 4.54, 29.39], [5.34, 0.84, 30.32], [1.98, 1.94, 31.25], [0.5, 6.27, 50.77], [3.46, 4.73, 50.18], [4.52, 5.99, 50.64], [1.81, 5.4, 50.3], [3.95, 3.25, 50.5], [0.39, 0.35, 50.25], [3.14, 0.86, 49.9], [4.45, 7.45, 49.64], [1.65, 0.75, 49.14], [1.69, 5.42, 48.48], [3.44, 2.45, 49.13], [1.76, 2.29, 48.43], [3.21, 4.7, 48.33], [4.52, 7.0, 47.98], [1.63, 7.03, 47.96], [0.29, 4.62, 47.97], [4.64, 2.17, 47.83], [0.5, 2.98, 47.5], [4.5, 5.39, 47.45], [4.48, 0.75, 46.87], [1.64, 7.32, 46.29], [0.21, 0.63, 45.86], [3.07, 0.68, 45.88], [0.78, 3.2, 45.78], [4.56, 5.33, 45.71], [1.75, 5.85, 45.4], [0.44, 4.75, 45.12], [0.44, 1.88, 44.73], [3.28, 5.65, 44.59], [3.27, 0.99, 44.2], [4.57, 2.09, 43.92], [1.73, 1.56, 43.61], [3.61, 6.97, 43.54], [0.23, 4.42, 43.43], [3.06, 4.4, 43.41], [4.47, 3.53, 42.98], [1.63, 4.5, 42.43], [1.63, 1.62, 41.87], [3.3, 6.75, 41.85], [1.75, 5.99, 41.59], [3.07, 0.83, 41.31], [4.45, 3.23, 41.28], [1.63, 3.23, 41.28], [0.24, 0.84, 41.26], [4.58, 5.99, 40.98], [0.47, 6.75, 40.71], [4.46, 1.62, 40.7], [4.46, 4.49, 40.14], [1.64, 3.53, 39.59], [0.22, 4.4, 39.15], [3.06, 4.42, 39.14], [0.78, 6.97, 39.03], [4.56, 1.56, 38.96], [1.75, 2.09, 38.65], [0.44, 0.99, 38.37], [0.44, 5.65, 37.97], [3.28, 1.88, 37.84], [3.27, 4.75, 37.44], [4.57, 5.85, 37.16], [1.73, 5.32, 36.86], [3.61, 3.2, 36.78], [0.21, 0.67, 36.68], [3.04, 0.63, 36.67], [4.46, 7.3, 36.23], [1.61, 0.73, 35.7], [1.63, 5.37, 35.14], [3.31, 2.98, 35.08], [1.77, 2.19, 34.8], [3.07, 4.6, 34.58], [4.44, 7.0, 34.54], [1.57, 6.98, 34.57], [0.24, 4.55, 34.55], [4.57, 2.24, 34.14], [0.5, 2.97, 33.9], [4.49, 5.37, 34.01], [4.45, 0.73, 33.34], [1.5, 7.29, 32.89], [0.13, 0.56, 32.29], [3.06, 0.42, 32.33], [0.97, 3.21, 32.28], [4.61, 5.33, 32.27], [1.75, 5.85, 32.01], [0.52, 4.72, 31.66], [3.35, 6.27, 31.55]], "relaxed_positions_A": [[0.41, 6.59, 7.51], [3.24, 4.71, 7.52], [2.03, 0.74, 6.83], [4.86, 3.02, 6.83], [3.62, 6.97, 8.17], [0.79, 4.32, 8.17], [5.6, 1.32, 8.47], [2.77, 2.43, 8.47], [2.65, 6.54, 10.4], [5.48, 4.75, 10.4], [0.79, 0.77, 10.71], [3.62, 3.0, 10.71], [4.88, 6.77, 11.75], [2.05, 4.53, 11.75], [3.05, 1.0, 12.05], [0.22, 2.76, 12.05], [0.22, 6.53, 13.99], [3.05, 4.77, 13.99], [2.05, 0.76, 14.29], [4.88, 3.0, 14.29], [3.61, 6.77, 15.36], [0.78, 4.53, 15.36], [5.44, 1.0, 15.66], [2.61, 2.76, 15.66], [2.61, 6.53, 17.6], [5.44, 4.77, 17.6], [0.78, 0.76, 17.9], [3.61, 3.0, 17.9], [4.88, 6.77, 18.97], [2.05, 4.53, 18.97], [3.05, 1.0, 19.27], [0.22, 2.76, 19.27], [0.22, 6.53, 21.2], [3.05, 4.77, 21.2], [2.05, 0.76, 21.5], [4.88, 3.0, 21.5], [3.61, 6.77, 22.57], [0.78, 4.53, 22.57], [5.44, 1.0, 22.87], [2.61, 2.76, 22.87], [2.61, 6.53, 24.81], [5.44, 4.77, 24.81], [0.78, 0.76, 25.11], [3.61, 3.0, 25.11], [4.86, 6.8, 26.14], [2.04, 4.5, 26.17], [3.0, 1.05, 26.51], [0.17, 2.72, 26.52], [0.28, 6.66, 28.31], [2.94, 4.31, 28.49], [2.0, 0.82, 28.91], [4.82, 2.8, 28.8], [3.67, 6.63, 29.33], [0.7, 4.53, 29.38], [5.34, 0.87, 30.34], [1.98, 1.97, 31.23], [0.5, 6.27, 50.8], [3.46, 4.73, 50.21], [4.52, 5.99, 50.67], [1.81, 5.4, 50.32], [3.95, 3.25, 50.53], [0.38, 0.35, 50.28], [3.14, 0.86, 49.93], [4.44, 7.45, 49.67], [1.64, 0.75, 49.17], [1.68, 5.42, 48.5], [3.44, 2.45, 49.16], [1.75, 2.29, 48.46], [3.2, 4.7, 48.36], [4.52, 7.0, 48.01], [1.62, 7.03, 47.99], [0.29, 4.62, 48.0], [4.64, 2.17, 47.85], [0.49, 2.98, 47.53], [4.5, 5.39, 47.47], [4.47, 0.75, 46.9], [1.63, 7.32, 46.32], [0.21, 0.63, 45.88], [3.06, 0.68, 45.91], [0.77, 3.2, 45.81], [4.56, 5.33, 45.74], [1.74, 5.85, 45.43], [0.44, 4.75, 45.15], [0.44, 1.88, 44.75], [3.27, 5.65, 44.62], [3.27, 0.99, 44.23], [4.57, 2.09, 43.94], [1.73, 1.56, 43.63], [3.61, 6.97, 43.57], [0.23, 4.42, 43.46], [3.05, 4.4, 43.44], [4.46, 3.53, 43.01], [1.63, 4.5, 42.46], [1.63, 1.62, 41.9], [3.3, 6.75, 41.88], [1.75, 5.99, 41.62], [3.06, 0.84, 41.33], [4.45, 3.23, 41.31], [1.62, 3.23, 41.31], [0.23, 0.84, 41.29], [4.58, 5.99, 41.01], [0.46, 6.75, 40.74], [4.46, 1.62, 40.72], [4.45, 4.49, 40.16], [1.63, 3.53, 39.61], [0.22, 4.4, 39.18], [3.06, 4.42, 39.16], [0.77, 6.97, 39.05], [4.56, 1.56, 38.99], [1.74, 2.09, 38.68], [0.44, 0.99, 38.4], [0.44, 5.65, 38.0], [3.27, 1.88, 37.87], [3.27, 4.76, 37.47], [4.57, 5.85, 37.19], [1.73, 5.33, 36.89], [3.6, 3.2, 36.8], [0.21, 0.67, 36.71], [3.04, 0.63, 36.7], [4.45, 7.3, 36.25], [1.61, 0.73, 35.72], [1.62, 5.37, 35.15], [3.3, 2.98, 35.11], [1.77, 2.19, 34.82], [3.07, 4.6, 34.6], [4.44, 7.0, 34.56], [1.56, 6.98, 34.59], [0.24, 4.55, 34.57], [4.57, 2.23, 34.16], [0.5, 2.96, 33.91], [4.49, 5.37, 34.02], [4.45, 0.73, 33.35], [1.49, 7.3, 32.9], [0.13, 0.57, 32.31], [3.06, 0.42, 32.33], [0.95, 3.21, 32.29], [4.61, 5.34, 32.27], [1.75, 5.86, 32.01], [0.51, 4.72, 31.66], [3.34, 6.27, 31.54]], "largest_force_eV_per_A": 0.05}, "notes_on_the_results": {"warnings": ["Alone, the slab of Si₃N₄ has states deep in its gap, as a face that isn't fully reconstructed does. Its bare levels, the dipole and the work may therefore be far from a real surface's, and so may the line-up where the crystals hardly bond.", "The joined cell has rearranged, moving an atom of Zn in ZnAs by 1.5 Å, and another search could end elsewhere.", "The crystals have begun to react or mix, and the values include that. These atoms have lost at least half of their shortest bonds to their own crystal, and are bonded to the other: 1 Zn of ZnAs (from As to N).", "The comparison with measurements had no search of the whole zone, and took every spin–orbit shift from r²SCAN, so it doesn't test how the edges of ZnAs are found here."]}, "run_times": ["structure search with the learned potential PET-MAD and D3 (140 atoms): 795 s on 16 vCPUs (AMD EPYC).", "r²SCAN+rVV10 potentials and edges of a bulk crystal in our DFT code, 2 runs (16 to 28 atoms): 7 to 8 s each on 16 vCPUs (AMD EPYC).", "HSE06 band edges of a bulk crystal in our DFT code, 2 runs (16 to 28 atoms): 12 to 13 s each on 16 vCPUs (AMD EPYC).", "r²SCAN+rVV10 relaxation of a slab in our DFT code, 5 runs (56 to 140 atoms): 38 to 540 s each on 16 vCPUs (AMD EPYC, Intel Xeon).", "r²SCAN+rVV10 single point of a slab in our DFT code, 5 runs (56 to 140 atoms): 26 to 271 s each on 16 vCPUs (AMD EPYC).", "HSE06 band edges of ZnAs, at listed points and over the zone, in our DFT code (16 atoms): 15 s on 16 vCPUs (AMD EPYC).", "HSE06 band edges of Si₃N₄, at listed points and over the zone, in our DFT code (28 atoms): 23 s on 16 vCPUs (AMD EPYC)."]}